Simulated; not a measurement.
{"formula": "Pt(PO4)(OH)", "space_group": "P-1", "property": "Bader charges", "method": {"name": "r²SCAN, with Bader's analysis of the density", "program": "our DFT code", "known_error": "In our tests on over 100 crystals, our DFT code's and VASP's mean charges of an element differed by 0.01 e in the median, and by about 0.3 e at most, in perchlorates, where our DFT code's match a calculation with all the electrons."}, "notes": ["Sites are numbered by element in the order of the structure's list, and are given only where an element's atoms differ by 0.05 e or more.", "A Bader charge is not an oxidation state: in a salt it's usually smaller, and in an alloy it also counts how the atoms share the space.", "Our own script averages the atoms' charges, and gives any maximum of the density on a bond between two like atoms of a non-metal or metalloid to those atoms.", "The values leave out spin–orbit coupling.", "The remaining notes are on the crystal's structure and ground state.", "In our tests on compounds of Rh, Ir, Pd, Pt or Au with oxygen or a halogen, the gap in r²SCAN was typically 30 to 50% narrower than HSE06's, which may itself be too wide."], "values": {"mean_charges_e": {"Pt": 1.8, "H": 0.65, "P": 3.87, "O": -1.26}, "charges_of_unlike_sites_e": {"O1": -1.33, "O2": -0.96, "O3": -1.35, "O4": -1.34, "O5": -1.34}, "mean_basin_volumes_Å3": {"Pt": 12.3, "H": 1.5, "P": 2.8, "O": 13.5}}, "structure": {"cell": {"a": 5.146, "b": 5.221, "c": 7.169, "alpha": 107.22, "beta": 108.12, "gamma": 98.71}, "sites": [["Pt", "1a", 0, 0, 0], ["Pt", "1b", 0, 0, 0.5], ["H", "2i", 0.334, 0.9571, 0.3127], ["P", "2i", 0.3276, 0.6646, 0.7554], ["O", "2i", 0.0924, 0.6656, 0.8434], ["O", "2i", 0.1238, 0.8933, 0.2541], ["O", "2i", 0.2755, 0.3703, 0.5992], ["O", "2i", 0.3339, 0.878, 0.6416], ["O", "2i", 0.3779, 0.2504, 0.069]], "relaxed_in": "r²SCAN", "starting_structure": "a guess, made by putting other elements into another crystal's structure, and relaxing or resizing it with learned potentials"}, "ground_state": {"method": "r²SCAN", "program": "our DFT code", "energy_above_hull_meV_per_atom": 0, "magnetic_order": "none"}, "run_times": {"this_property": ["Our DFT code, r²SCAN single point with Bader charges (16 atoms, 245 k-points): 19 s on 16 vCPUs (Intel Xeon)."]}}